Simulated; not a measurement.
{"material": "P4₂/mnm RuO₂(100) on Pnma CaSnO₃(100)", "family": "metals on semiconductors and insulators", "design": {"substrate": "CaSnO3", "film": "RuO2", "fit": 1}, "method": "One abrupt interface between two stoichiometric slabs in vacuum, at 0 K, with the film strained to the substrate. Indices are on the axes of each space group's standard setting. Each crystal was relaxed beforehand in r²SCAN+rVV10 in VASP. The learned potential PET-MAD ranked its faces and endings, and with D3 chose the arrangement, and but for magnetic metals and some other magnets set the film's thinning and inner displacements and each slab's far face, which DFT holds as they are. r²SCAN+rVV10 in our DFT code (PAW, 480 eV, dipole correction) relaxed up to 6 Å on each side of the interface, and the same atoms of each slab alone, for up to three pairs of endings. The values are those of the pair with the highest work of separation less the cost of its two cuts, which is the potential's less what the bare slabs gain in DFT. Band edges are those of the unstrained bulk crystals in HSE06, plus any spin–orbit shift from r²SCAN in VASP, lined up by the atoms' potentials in each slab's middle, and followed to the interface along any field there.", "check_against_measurements": {"summary": "The barriers were compared with published measurements on 249 pairs, whatever face was measured and with a pair's two barriers related by its measured gap, and were 0.45 eV off for electrons and 0.53 for holes (root mean square), with the largest misses on wide gaps. Their differences between two substrates under one metal beat predicting none, though for electrons only narrowly without the gaps of over 5 eV, but those between two metals on one substrate didn't: they were 0.44 eV off against 0.38, though 70% of those measured at 0.2 eV or more had the right sign. The works were compared with those of 62 pairs, mostly from liquid drops on ceramics or glass and then raised by 28% (the median by which the solid metals' calculated surface energies exceed their liquids' measured surface tensions), and were 0.76 J/m² too high on average, most of all on nitrides, SiC and diamond, and their differences were worse than predicting none (1.04 against 0.54 J/m²). The dipole is unchecked. Where two metals' barriers were calculated to differ by 0.65 eV or more, the measured difference was typically a third of that, so a ranking of metals is the calculation's, and may not hold in real contacts. The 25 electron barriers that were calculated at 0.6 eV or less, with 1.5 eV or more for holes, were 0.5 eV too low on average. About a fifth of the library was added after this comparison: most of its magnets, ordered alloys and semimetals, every crystal of over 24 atoms, and those with Pr, Nd or a noble gas. Eleven electron barriers with those metals, seven of them Cr's, were then 0.77 eV off, or 0.43 without Cr on BN, which was 2.2 eV too low. Three more were stopped unfinished.", "properties": {"electron barrier": {"bar": "missed, with an error in a change of substrate of 0.63 eV, against a bar of 0.40 and 1.31 for predicting no change", "least_change_taken_as_resolved": "0.65 eV"}, "hole barrier": {"bar": "missed, with an error in a change of substrate of 0.80 eV, against a bar of 0.40 and 1.71 for predicting no change", "least_change_taken_as_resolved": "0.8 eV"}}, "failed": {"a barrier's change between two metals on one substrate": "an error of 0.44 eV, against a bar of 0.40 and 0.38 for predicting no change", "work of separation": "an error in a change of 1.04 J/m², against a bar of 0.45 and 0.54 for predicting no change"}}, "known_limit": "Against measurements of liquid metals on crystals with a gap, this method's works of separation did worse than predicting no change. They are those of ideal, clean faces, and can be many times the measured ones, above all on diamond, SiC and nitrides.", "warnings": ["Nothing tests how far the two crystals would react in time, or whether this interface could be grown. Other faces, endings or oxygen contents can give very different values."], "caution": "Some of these results are doubtful; see the notes after them.", "substrate": {"formula": "CaSnO3", "space_group": "Pnma", "lattice_lengths_A": [5.683, 7.885, 5.51], "face": "(100)", "cells_in_the_ending": 1, "outer_planes_before_relaxing": "O₂, CaO at 0.9 Å, Sn₂O at 1.2 Å, Ca at 1.4 Å", "on_the_relaxed_bare_face": "each element's outermost atom lies at a depth of 0.0 Å for O, 0.6 Å for Ca and 1.0 Å for Sn", "hse06_gap_eV": 4.21, "r2scan_rvv10_gap_without_spin_orbit_coupling_eV": 3.25, "spin_orbit_coupling_included": true, "bare_ionisation_energy_eV": 8.12, "bare_electron_affinity_eV": 3.91}, "film": {"formula": "RuO2", "space_group": "P4_2/mnm", "lattice_lengths_A": [4.469, 4.469, 3.11], "face": "(100)", "cells_in_the_ending": 1, "outer_planes_before_relaxing": "O, Ru at 0.9 Å, O at 1.7 Å, O at 2.2 Å", "on_the_relaxed_bare_face": "each element's outermost atom lies at a depth of 0.0 Å for O and 0.9 Å for Ru", "note": "The lattice lengths are the unstrained crystal's, and the bare levels the strained film's.", "bare_work_function_eV": 5.77}, "fit": "3 cells of RuO₂(100) on 1 of CaSnO₃(100), with [01-1] along [001], in 43.4 Å² and 124 atoms; the film is strained by +3.2% and +0.9% in the plane and −3.1% along its normal", "values": {"electron_barrier_eV": 1.11, "hole_barrier_eV": 3.1, "work_of_separation_J_per_m2": 2.46, "shortest_distance_across_A": 1.96, "interface_dipole_eV": 0.76}, "standard_errors": {}, "definitions": {"electron_barrier_eV": "The substrate's conduction edge less the Fermi level.", "hole_barrier_eV": "The Fermi level less the substrate's valence edge.", "work_of_separation_J_per_m2": "The energy to part the interface into two relaxed slabs, with the film still strained.", "shortest_distance_across_A": "The shortest distance between an atom of the substrate and one of the film.", "interface_dipole_eV": "How far joining raises the film's levels against the substrate's, from where a common vacuum level puts them."}, "search": ["the learned potential PET-MAD, with D3's dispersion, relaxed 32 placings, and has a work of separation of 2.33 J/m² for this one", "CaSnO₃ ends, before relaxing and in one cell of its face, in O₂, CaO at 0.9 Å, Sn₂O at 1.2 Å, Ca at 1.4 Å", "RuO₂ ends, before relaxing and in one cell of its face, in O, Ru at 0.9 Å, O at 1.7 Å, O at 2.2 Å"], "other_endings": [], "bonding": "shortest distance across 1.96 Å (Ru–O, the film's atom first); contacts within 1.17 times their covalent radii and 0.7 Å of both atoms' shortest: Ru–O 9.2 per nm² at 1.96–2.40 Å, O–Sn 4.6 per nm² at 2.03–2.05 Å, O–Ca 6.9 per nm² at 2.20–2.71 Å", "structure": {"cell_A": [[5.51, 0.0, 0.0], [0.0, 7.885, 0.0], [0.0, 0.0, 46.08]], "symbols": "O O Ca O Sn Sn O Ca O O O O Ca O Sn Sn O Ca O O O O Ca O Sn Sn O Ca O O O O Ca O Sn Sn O Ca O O O O Ca O Sn Sn O Ca O O O O Ca O Sn Sn O Ca O O O O Ca O Sn Sn O Ca O O O Ru O O Ru O O Ru O O Ru O O Ru O O Ru O O Ru O O Ru O O Ru O O Ru O O Ru O O Ru O O Ru O O Ru O O Ru O O Ru O O Ru O O Ru O", "substrate_atoms": 70, "positions_from_the_learned_potential_A": [[3.82, 3.8, 6.83], [3.82, 0.14, 6.83], [2.99, 5.92, 7.46], [0.67, 1.97, 7.49], [5.47, 0.09, 7.87], [5.47, 3.85, 7.87], [5.25, 5.91, 7.91], [2.87, 1.97, 7.85], [1.73, 4.33, 8.82], [1.73, 7.5, 8.82], [4.53, 3.56, 9.63], [4.53, 0.38, 9.63], [0.1, 5.91, 10.32], [2.2, 1.97, 10.34], [2.76, 0.02, 10.59], [2.76, 3.92, 10.59], [3.31, 5.91, 10.75], [5.47, 1.97, 10.98], [1.11, 4.37, 11.76], [1.12, 7.46, 11.76], [3.84, 3.52, 12.31], [3.84, 0.43, 12.31], [2.68, 5.91, 13.15], [0.57, 1.97, 13.23], [0.0, 0.0, 13.45], [0.0, 3.94, 13.45], [4.94, 5.91, 13.67], [2.83, 1.97, 13.76], [1.67, 4.37, 14.59], [1.67, 7.46, 14.59], [4.42, 3.52, 15.15], [4.42, 0.43, 15.15], [0.08, 5.91, 15.99], [2.19, 1.97, 16.08], [2.76, 0.0, 16.29], [2.76, 3.94, 16.29], [3.32, 5.91, 16.51], [5.43, 1.97, 16.6], [1.09, 4.37, 17.43], [1.09, 7.46, 17.43], [3.84, 3.52, 17.99], [3.84, 0.43, 17.99], [2.68, 5.91, 18.83], [0.57, 1.97, 18.92], [0.0, 0.0, 19.14], [0.0, 3.94, 19.14], [4.94, 5.91, 19.35], [2.83, 1.97, 19.44], [1.67, 4.37, 20.28], [1.67, 7.46, 20.28], [4.43, 3.54, 20.84], [4.42, 0.43, 20.81], [0.09, 5.9, 21.67], [2.25, 1.98, 21.82], [2.77, 7.85, 21.95], [2.78, 3.97, 21.98], [3.35, 5.91, 22.15], [5.47, 1.98, 22.17], [1.12, 4.41, 23.16], [1.16, 7.4, 23.21], [3.88, 3.77, 23.77], [3.89, 0.32, 23.57], [2.6, 5.79, 24.5], [0.49, 1.98, 24.34], [5.47, 0.05, 24.81], [0.1, 3.91, 24.92], [0.22, 5.98, 25.51], [2.74, 1.95, 24.92], [1.89, 3.75, 25.89], [1.05, 0.57, 26.52], [3.52, 0.49, 39.25], [2.16, 1.49, 38.35], [2.29, 7.5, 37.5], [3.25, 2.27, 37.04], [4.84, 1.44, 36.16], [0.93, 0.6, 35.3], [3.69, 0.61, 34.85], [2.09, 1.44, 33.99], [2.35, 7.55, 33.1], [3.26, 2.29, 32.7], [4.85, 1.45, 31.82], [0.94, 0.62, 30.96], [3.7, 0.62, 30.5], [2.1, 1.46, 29.64], [2.3, 7.53, 28.82], [3.21, 2.27, 28.26], [4.88, 1.44, 27.5], [3.97, 0.53, 26.12], [1.69, 3.11, 39.25], [0.32, 4.11, 38.35], [0.46, 2.24, 37.5], [1.41, 4.9, 37.04], [3.01, 4.07, 36.16], [4.61, 3.23, 35.3], [1.85, 3.23, 34.85], [0.26, 4.07, 33.99], [0.51, 2.3, 33.1], [1.43, 4.92, 32.7], [3.01, 4.08, 31.82], [4.61, 3.24, 30.97], [1.86, 3.25, 30.51], [0.25, 4.08, 29.66], [0.48, 2.28, 28.79], [1.38, 4.91, 28.34], [2.98, 4.16, 27.46], [4.52, 3.23, 26.51], [5.36, 5.74, 39.25], [3.99, 6.74, 38.35], [4.13, 4.87, 37.5], [5.08, 7.53, 37.04], [1.17, 6.69, 36.16], [2.77, 5.86, 35.3], [0.01, 5.86, 34.85], [3.93, 6.7, 33.99], [4.18, 4.92, 33.1], [5.1, 7.55, 32.7], [1.18, 6.71, 31.82], [2.77, 5.87, 30.96], [0.01, 5.88, 30.51], [3.93, 6.7, 29.65], [4.14, 4.88, 28.81], [5.11, 7.53, 28.33], [1.23, 6.71, 27.49], [2.84, 5.96, 26.76]], "relaxed_positions_A": [[3.82, 3.8, 6.83], [3.82, 0.14, 6.83], [2.99, 5.92, 7.46], [0.67, 1.97, 7.49], [5.47, 0.09, 7.87], [5.47, 3.85, 7.87], [5.25, 5.91, 7.91], [2.87, 1.97, 7.85], [1.73, 4.33, 8.82], [1.73, 7.5, 8.82], [4.53, 3.56, 9.63], [4.53, 0.38, 9.63], [0.1, 5.91, 10.32], [2.2, 1.97, 10.34], [2.76, 0.02, 10.59], [2.76, 3.92, 10.59], [3.31, 5.91, 10.75], [5.47, 1.97, 10.98], [1.11, 4.37, 11.76], [1.12, 7.46, 11.76], [3.84, 3.52, 12.31], [3.84, 0.43, 12.31], [2.68, 5.91, 13.15], [0.57, 1.97, 13.23], [0.0, 0.0, 13.45], [0.0, 3.94, 13.45], [4.94, 5.91, 13.67], [2.83, 1.97, 13.76], [1.67, 4.37, 14.59], [1.67, 7.46, 14.59], [4.42, 3.52, 15.15], [4.42, 0.43, 15.15], [0.08, 5.91, 15.99], [2.19, 1.97, 16.08], [2.76, 0.0, 16.29], [2.76, 3.94, 16.29], [3.32, 5.91, 16.51], [5.43, 1.97, 16.6], [1.09, 4.37, 17.43], [1.09, 7.46, 17.43], [3.84, 3.52, 17.99], [3.84, 0.43, 17.99], [2.68, 5.91, 18.83], [0.57, 1.97, 18.92], [0.0, 0.0, 19.14], [0.0, 3.94, 19.14], [4.94, 5.91, 19.35], [2.83, 1.97, 19.44], [1.67, 4.37, 20.28], [1.67, 7.46, 20.28], [4.42, 3.53, 20.83], [4.42, 0.44, 20.79], [0.1, 5.9, 21.68], [2.24, 1.98, 21.8], [2.76, 7.85, 21.95], [2.77, 3.96, 21.99], [3.35, 5.91, 22.15], [5.45, 1.99, 22.19], [1.12, 4.4, 23.15], [1.18, 7.39, 23.21], [3.87, 3.75, 23.76], [3.9, 0.35, 23.54], [2.59, 5.77, 24.53], [0.49, 1.97, 24.35], [5.47, 0.04, 24.8], [0.1, 3.9, 24.93], [0.21, 5.96, 25.48], [2.74, 1.94, 24.94], [1.88, 3.73, 25.9], [1.04, 0.55, 26.52], [3.53, 0.49, 39.23], [2.16, 1.49, 38.33], [2.3, 7.51, 37.48], [3.25, 2.28, 37.01], [4.85, 1.45, 36.14], [0.94, 0.61, 35.27], [3.69, 0.61, 34.83], [2.1, 1.45, 33.97], [2.35, 7.56, 33.08], [3.27, 2.3, 32.68], [4.86, 1.46, 31.81], [0.94, 0.63, 30.94], [3.7, 0.63, 30.5], [2.1, 1.47, 29.63], [2.32, 7.54, 28.8], [3.21, 2.27, 28.26], [4.88, 1.44, 27.51], [3.97, 0.54, 26.11], [1.69, 3.12, 39.23], [0.32, 4.12, 38.33], [0.46, 2.25, 37.48], [1.41, 4.91, 37.01], [3.01, 4.07, 36.14], [4.61, 3.24, 35.27], [1.85, 3.24, 34.83], [0.26, 4.08, 33.97], [0.51, 2.3, 33.08], [1.43, 4.93, 32.68], [3.02, 4.09, 31.81], [4.61, 3.24, 30.94], [1.88, 3.25, 30.5], [0.26, 4.08, 29.64], [0.48, 2.3, 28.78], [1.4, 4.93, 28.34], [2.98, 4.16, 27.48], [4.53, 3.24, 26.51], [5.36, 5.75, 39.23], [4.0, 6.75, 38.33], [4.13, 4.88, 37.48], [5.09, 7.54, 37.01], [1.17, 6.7, 36.14], [2.77, 5.87, 35.27], [0.02, 5.87, 34.83], [3.93, 6.71, 33.97], [4.19, 4.93, 33.08], [5.1, 7.55, 32.68], [1.18, 6.72, 31.8], [2.78, 5.88, 30.94], [0.02, 5.89, 30.51], [3.93, 6.71, 29.63], [4.16, 4.89, 28.79], [5.11, 7.53, 28.33], [1.23, 6.72, 27.51], [2.83, 5.96, 26.75]], "largest_force_eV_per_A": 0.026}, "notes_on_the_results": {"warnings": ["The joined cell has rearranged, moving an atom of O in CaSnO₃ by 1.3 Å and an atom of O in RuO₂ by 2.5 Å, and another search could end elsewhere.", "The crystals have begun to react or mix, and the values include that. These atoms have lost at least half of their shortest bonds to their own crystal, and are bonded to the other: 1 O of CaSnO₃ (from Ca to Ru) and 1 O of RuO₂ (from Ru to Sn)."]}, "run_times": ["structure search with the learned potential PET-MAD and D3 (124 atoms): 223 s on 16 vCPUs (AMD EPYC).", "r²SCAN+rVV10 potentials and edges of a bulk crystal in our DFT code (20 atoms): 6 s on 16 vCPUs (AMD EPYC).", "HSE06 band edges of a bulk crystal in our DFT code (20 atoms): 8 s on 60 vCPUs (AMD EPYC).", "r²SCAN+rVV10 relaxation of a slab in our DFT code, 3 runs (54 to 124 atoms): 62 to 323 s each on 16 vCPUs (Intel Xeon).", "r²SCAN+rVV10 single point of a slab in our DFT code, 3 runs (54 to 124 atoms): 32 to 623 s each on 16 vCPUs (AMD EPYC, Intel Xeon)."]}